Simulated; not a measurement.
{"formula": "Sr2GeP2", "space_group": "P2_1/c", "property": "band gap", "method": {"name": "HSE06, without phonons or spin–orbit coupling, but for the values that name the coupling", "program": "dft", "known_error": "In our tests on 150 semiconductors to which it gave 1 to 4 eV, HSE06 missed the measured gap by 0.3 eV on average, and was up to about 1 eV too narrow in ionic ones."}, "notes": ["HSE06's band edges were sought on its k-mesh, at points where the ground state's bands lie at or near their edges, and where its own levels pointed to a narrower gap. So a place that symmetry doesn't fix is usually taken from those bands, and is only rough.", "Coordinates of k are in the reciprocal axes of the conventional cell."], "structure": {"cell": {"a": 8.212, "b": 9.046, "c": 7.192, "beta": 105.63}, "sites": [["Sr", "4e", 0.0047, 0.1377, 0.2576], ["Sr", "4e", 0.474, 0.6636, 0.1002], ["Ge", "4e", 0.354, 0.036, 0.9777], ["P", "4e", 0.2309, 0.605, 0.6665], ["P", "4e", 0.2437, 0.1067, 0.6647]], "relaxed_in": "r²SCAN+rVV10", "starting_structure": "a guess, made by putting other elements into another crystal's structure, and relaxing or resizing it with learned potentials"}, "values": {"band_gap_eV": 1.03, "gap_type": "indirect", "valence_top_at": "zone-boundary point k = (0, 0.5, 0)", "conduction_bottom_at": "near k = (0.19, 0, 0.39)", "least_direct_gap_eV": 1.29, "least_direct_gap_at": "near k = (0.33, 0, −0.25)", "band_gap_with_spin_orbit_eV": 1.02}, "ground_state": {"method": "r²SCAN+rVV10", "program": "dft", "energy_above_hull_meV_per_atom": 20, "band_gap_eV": 0.76, "magnetic_order": "none"}, "notes_on_the_results": {"notes": ["The gap with spin–orbit coupling is HSE06's, less the 0.01 eV that the coupling takes from the gap in r²SCAN on this structure."]}, "run_times": {"this_property": ["HSE06 single point with band energies (20 atoms, 36 k-points, bands at 9 k-points): 48 s on 32 vCPUs (AMD EPYC).", "r²SCAN single point (20 atoms, 24 k-points): 17 s on 4 vCPUs (AMD EPYC).", "r²SCAN single point (20 atoms, 72 k-points): 9 s on 16 vCPUs (AMD EPYC).", "r²SCAN single point with band energies, 3 runs (20 atoms, 48 k-points): from 12 s (bands at 10 k-points) to 29 s (bands at 97 k-points) on 16 vCPUs (AMD EPYC), summing to 59 s.", "r²SCAN+SOC single point with band energies (20 atoms, 36 k-points, with a search for the band edges over many further k-points): 34 s on 16 vCPUs (AMD EPYC).", "Together these used 54 vCPU-minutes.", "Of these, the runs added for a study of the band edges with spin–orbit coupling (methods run: r²SCAN, r²SCAN+SOC) used 28 vCPU-minutes.", "A calculation may also rest on runs that weren't added for it."]}}